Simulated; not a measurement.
{"reaction": "ScBr3 + AlH3 → ScHBr2 + AlH2Br", "what": "Exchange of ligands in the gas: Br on Sc changes places with H on the Al of AlH3.", "about": "One reaction of two uncharged molecules in the gas. The first is a precursor for atomic layer or chemical vapour deposition, a fragment of one or the product of its earlier exchanges, and the other a co-reactant, etchant, by-product or radical that it may meet. Such reactions run where doses overlap, and are only analogues of those on a surface. The reaction was listed by rule, so the same pair may react faster in another way, and its molecules may never have been made. Each is taken as a monomer, though some, such as BH3 and many of Al's, dimerise. Formulas show which atoms are joined, and no multiple bonds.", "method": {"program": "PySCF 2.15.1, in Gaussian basis sets with density fitting. Elements beyond Kr have scalar-relativistic core potentials, and lighter ones no relativity.", "search": "The learned potential OrbMol-v2 searched each molecule's shapes, conformers and spins. It sought the path from random guesses with the bonds half made, and by drawing the free molecules together, and followed each saddle down on both sides. Isomers of one complex are taken to interconvert freely.", "structures": "The lowest few forms of each molecule and the lowest path's saddles were relaxed in ωB97X-D3(BJ), in def2-TZVP with def2-SVP on C and H. So were that path's intermediates, and the reactants' complex and the deepest one where the potential binds them by over 34 kJ/mol, in one whole spin. That functional also gave the harmonic vibrations (by finite differences), the dipoles, the Mayer bond orders and the Hirshfeld charges, whose free atoms are spherical, spin-restricted Hartree–Fock ones.", "energies": "Single points on those structures in def2-TZVPD, with no counterpoise correction. ωB97M-V is the main method, and each molecule has the spin that is lowest in it. Open shells are unrestricted, and so is a singlet saddle, pair's complex or molecule with a partly filled d shell, where ωB97X-D3(BJ) finds that lower. Those states were tested for stability only in that functional, from which the others start. The d⁰ molecules of Cr, Ru and Os were tested too, unless a doubt says otherwise, but are taken as open shells only where all four functionals prefer that by 8 kJ/mol or more, since exact exchange favours it. Other singlet molecules are restricted and untested. r²SCAN has no exact exchange, and usually puts barriers too low. Spin–orbit coupling is left out, but for the levels of free O, OH and halogen atoms, which are from separate first-order PBE0 runs in our DFT code.", "CCSD(T)": "On restricted Hartree–Fock orbitals with a frozen core, in def2-TZVPP, plus MP2's change on going to def2-QZVPP. It isn't extrapolated to a complete basis. Transition metals' outer s and p shells, and the d shells of Ga to Br and In to I, are correlated in these valence bases with no counterpoise correction, which overbinds their saddles and complexes (by up to 26 kJ/mol, or 39%, in a few tests in MP2).", "thermal_terms": "Ideal gases at 1 bar, of rigid rotors with unscaled harmonic vibrations, each in one conformer. The entropy of modes under about 100 cm⁻¹ is damped by Grimme's formula. All the methods share these terms.", "rates": "Transition-state theory from the free reactants over each saddle, with Eckart's tunnelling. That is in series with their meeting, as hard spheres 5 Å across, and with the products' parting, by detailed balance with such a meeting (or for a single product, with its falling apart at kT/h). They're forward rates, in the limit of high pressure, with any complex in a steady state. An error of 10 kJ/mol changes one eightfold at 300 °C. The shared entropies' error can be tenfold too, and isn't in the spread."}, "known_errors": ["Against measurements on small molecules, ωB97M-V missed three of our five marks. Its reaction enthalpies are off by 7 kJ/mol on average (8%) in 27 cases with no transition metal, which passed, and by 20 (24%) in 14 with one, which missed. Its 16 rates of abstraction are off threefold on average, which passed. Its 12 other rates are off twentyfold, and their changes between like cases by 106%, which missed. The worst are its only two of transition metals: Ti(NMe2)4 with NH3 is ten million times too slow, for no known reason, and Fe(CO)4 with H2, which changes spin, 20,000 times too fast. Its 20 activation energies are off by 7 kJ/mol (42%), which missed. In that order CCSD(T), which lacks that Ti case, is off by 6%, 16%, elevenfold, eightfold and 21%. Four more cases have no calculated rate. Nearly all the rates are of silanes and germanes, and none is of Mo, W, Ru, Rh or Ir, nor of an exchange between centres, a silylation, an addition to an oxo or a transfer of O.", "In 47 random cases with a rate, most of them small, a separate search from other random starts gave one over ten times higher in 1 (2%), by 300,000 times, and over ten times lower in 2.", "DFT refines only the potential's lowest saddle for a stage, unless that fails. "], "molecules": {"ScBr3": {"spin": "singlet", "reacting_bonds": ["Sc–Br 2.41 Å, order 1.12"], "charges_e": ["Sc +0.59"], "dipole_D": 0.01, "symmetry_number": 6}, "AlH3": {"spin": "singlet", "reacting_bonds": ["Al–H 1.59 Å, order 0.95"], "charges_e": ["Al +0.49"], "dipole_D": 0.0, "symmetry_number": 6}, "ScHBr2": {"spin": "singlet", "reacting_bonds": ["Sc–H 1.78 Å, order 0.97"], "charges_e": ["Sc +0.65"], "dipole_D": 0.44, "symmetry_number": 2}, "AlH2Br": {"spin": "singlet", "reacting_bonds": ["Al–Br 2.25 Å, order 1.18"], "charges_e": ["Al +0.49"], "dipole_D": 1.27, "symmetry_number": 2}}, "reaction_enthalpy_at_298_K_kJ_mol": {"ωB97M-V": 53.3, "PW6B95-D3(BJ)": 61.9, "PBE0-D3(BJ)": 61.2, "r²SCAN-D4": 65.1, "CCSD(T)": 64.8, "range": "11.8 kJ/mol, 19% of their mean size", "signs": "agree"}, "of_which_zero_point_kJ_mol": -0.5, "reaction_entropy_at_298_K_J_mol_K": 29.2, "ωB97M-V_reaction_free_energy_at_1_bar_kJ_mol": {"100 °C": 41.8, "200 °C": 38.0, "300 °C": 34.0, "400 °C": 29.9}, "paths": [{"whole_spin": "singlet", "tries": 64, "path": "The lowest found. A lower one may exist.", "stages": [{"no_barrier": "On the potential the free reactants can fall together into an intermediate with both the old and the new bonds with no barrier. ωB97X-D3(BJ) single points at 23 places on that approach, from +0 to -180 kJ/mol over those molecules in their lowest spins, show none over 4 kJ/mol, though one between two of them wouldn't show, and that functional and basis tend to bind more than ωB97M-V does."}, {"no_barrier": "On the potential the free products can fall together into an intermediate with both the old and the new bonds with no barrier. ωB97X-D3(BJ) single points at 25 places on that approach, from +0 to -245 kJ/mol over those molecules in their lowest spins, show none over 4 kJ/mol, though one between two of them wouldn't show, and that functional and basis tend to bind more than ωB97M-V does."}], "lowest_complexes_found": [{"what": "an intermediate with both the old and the new bonds", "enthalpy_over_the_free_reactants_at_298_K_kJ_mol": {"ωB97M-V": -142.8, "PW6B95-D3(BJ)": -147.1, "PBE0-D3(BJ)": -149.3, "r²SCAN-D4": -147.7, "range": "6.5 kJ/mol, 4% of their mean size", "signs": "agree"}, "entropy_at_298_K_J_mol_K": -137.3, "parting": ["Sc–Br 2.55 Å, order 0.68", "Al–H 1.69 Å, order 0.48"], "forming": ["Sc–H 1.94 Å, order 0.48", "Al–Br 2.48 Å, order 0.56"], "other_bonds_between_the_two": ["Sc–Al 3.05 Å, order 0.21"], "charge_on_the_first_reactants_atoms_e": 0.05}]}], "rates": {"no_saddle": "The methods enter only by the reaction's free energy, so their agreement says nothing of the rate's error.", "°C": [100, 200, 300, 400], "log10_rate_constant_cm3_per_molecule_and_s": {"ωB97M-V": [-15.4, -13.7, -12.6, -11.8], "PW6B95-D3(BJ)": [-16.6, -14.7, -13.4, -12.4], "PBE0-D3(BJ)": [-16.6, -14.6, -13.3, -12.4], "r²SCAN-D4": [-17.1, -15.0, -13.7, -12.7], "CCSD(T)": [-17.0, -15.0, -13.6, -12.7], "range": [1.7, 1.3, 1.1, 0.9]}, "ωB97M-V_log10_chance_per_collision": [-6.1, -4.4, -3.3, -2.5], "ωB97M-V_limited_at_300_°C_by": "the products' parting, so this is only a ceiling, and the need to line up can make the real rate far lower"}, "doubts": ["Some of these results are doubtful; see the notes after them."], "notes_on_the_results": {"doubts": ["At 100 °C and 1 bar a complex's free energy in ωB97M-V is 91 kJ/mol under both the free reactants' and the products'. So once collisions have cooled it the pair can be held there, and the products may come far more slowly than this rate, which counts only free reactants."]}, "run_times": ["search over shapes, conformers and spins, with the learned potential OrbMol-v2, 4 runs (4 atoms): 11 to 17 s each on 4 vCPUs (AMD EPYC, Intel Xeon).", "ωB97X-D3(BJ) relaxations and vibrations, and single points in four functionals, in PySCF (4 atoms): 132 s on 8 vCPUs (AMD EPYC).", "ωB97X-D3(BJ) relaxations and vibrations, and single points in four functionals, in PySCF, 3 runs (4 atoms): 15 to 103 s each on 4 vCPUs (AMD EPYC).", "search for a reaction's path, with the learned potential OrbMol-v2 (8 atoms): 158 s on 16 vCPUs (AMD EPYC).", "ωB97X-D3(BJ) single points along a path, in PySCF, 2 runs (8 atoms): 347 to 441 s each on 8 vCPUs (AMD EPYC).", "ωB97X-D3(BJ) relaxation of a complex, its vibrations, and single points in four functionals, in PySCF (8 atoms): 675 s on 8 vCPUs (AMD EPYC).", "CCSD(T) in a triple-zeta basis, and MP2 in that and a quadruple-zeta one, in PySCF, 2 runs (4 atoms): 116 to 346 s each on 8 vCPUs (AMD EPYC).", "CCSD(T) in a triple-zeta basis, and MP2 in that and a quadruple-zeta one, in PySCF, 2 runs (4 atoms): 7 to 25 s each on 4 vCPUs (AMD EPYC)."]}